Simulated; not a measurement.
{"formula": "Al2SbSe4", "space_group": "P4/nnc", "property": "band gap", "method": {"name": "HSE06, without phonons or spin–orbit coupling, but for the values that name the coupling", "program": "dft", "known_error": "In our tests on 150 semiconductors to which it gave 1 to 4 eV, HSE06 missed the measured gap by 0.3 eV on average, and was up to about 1 eV too narrow in ionic ones."}, "notes": ["HSE06's band edges were sought on its k-mesh, at points where the ground state's bands lie at or near their edges, and where its own levels pointed to a narrower gap. So a place that symmetry doesn't fix is usually taken from those bands, and is only rough.", "The change that spin–orbit coupling makes to the gap is from HSE06 made self-consistent with it.", "HSE06's band edges weren't searched for again with the coupling, so its gap with that may really be narrower.", "In our tests on 16 gaps under 4 eV, HSE06 with the coupling was 0.2 eV narrower than measured on average, and it can be 1 eV narrower in an ionic crystal.", "Coordinates of k are in the reciprocal axes of the conventional cell."], "caution": "The crystal's structure or ground state is in some doubt; see the notes after the results.", "values": {"band_gap_eV": 2.7, "gap_type": "indirect", "valence_top_at": "near k = (0.17, 0, 0.42)", "conduction_bottom_at": "near k = (0.17, 0.17, 0)", "least_direct_gap_eV": 2.76, "least_direct_gap_at": "near k = (0.24, 0, 0.35)", "band_gap_with_spin_orbit_eV": 2.52, "least_direct_gap_with_spin_orbit_eV": 2.59}, "structure": {"origin_choice": 2, "cell": {"a": 7.705, "c": 12.437}, "sites": [["Al", "4c", 0.25, 0.75, 0.75], ["Al", "4d", 0.25, 0.75, 0], ["Sb", "4e", 0.25, 0.25, 0.1278], ["Se", "16k", 0.0853, 0.5787, 0.6258]], "relaxed_in": "r²SCAN+rVV10", "starting_structure": "a guess, made by putting other elements into another crystal's structure, and relaxing or resizing it with learned potentials"}, "ground_state": {"method": "r²SCAN+rVV10", "program": "dft", "energy_above_hull_meV_per_atom": 0, "band_gap_eV": 2.33, "band_gap_with_spin_orbit_eV": 2.16, "magnetic_order": "none"}, "notes_on_the_results": {"notes": ["At their nearest, the two edges' k-points lie 0.25 Å⁻¹ apart.", "The remaining notes are on the crystal's structure and ground state.", "The ground state's band edges weren't searched for again with spin–orbit coupling, so its gap with that may be too wide."]}, "run_times": {"this_property": ["HSE06 single point with band energies (28 atoms, 18 k-points, bands at 7 k-points): 50 s on 32 vCPUs (AMD EPYC).", "HSE06 single point with band energies (28 atoms, 8 k-points, bands at 4 k-points): 45 s on 16 vCPUs (AMD EPYC).", "HSE06+SOC single point with band energies (28 atoms, 8 k-points, bands at 4 k-points): 4.3 min on 32 vCPUs (AMD EPYC).", "Together these used 3.0 vCPU-hours."]}}